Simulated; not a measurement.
{"film": "amorphous In–Ga oxide (In:Ga = 1:5)", "defect": "one Cl in place of an O", "series": "Cl atoms in place of O in amorphous In–Ga oxide (In:Ga = 1:5), from site to site", "method": "Plane-wave PAW DFT in our DFT code, at the one k-point (¼, ¼, ¼) and at the film's own fixed lattice. r²SCAN found the structures, with the middle of a smooth cutoff at 330 eV in the searches and then at 540 eV. HSE06, DD-PBE0 and HISS are single points at those structures, at 510 eV. DD-PBE0 has 1/ε∞ = 0.298 of exact exchange, by the film's calculated ε∞, and HISS is a double range-separated hybrid. An even number of electrons was relaxed without spin, and then tested for a lower magnetic state in r²SCAN, but not in the hybrids. \"HSE06, relaxed\" is no single point, but has each structure converged again in HSE06. At each charge DFT relaxed starting structures about the site. Where a first round of those gave a form of the wanted sort, with an even number of electrons, a learned potential proposed more. The lowest form of that sort was taken, which needn't be the lowest in the cell. Where hops were searched, it then settled, step by step, into any lower minimum that it reaches with its charge kept, either over less than 0.2 eV or, if that minimum is no hop away, by a way no higher than its lowest hop. The film wasn't annealed about it. At +1 it's the ion Cl⁻ at the chosen O's site, or within 2.5 Å of it. At −1, r²SCAN searched for a form that traps two further electrons on metals, of which one lies within 4.2 Å of that site or of the ion. Where there is none, or the level (+1/−1) lies over the conduction edge, it's a shallow donor as far as this search shows, and any such trap is at most metastable. Its starts had the ion at or beside its site, so that form and level are for an ion that has had no time to diffuse away. Parting into a neutral vacancy and a distant ion is often lower, and is estimated apart, where both were calculated. That adds the vacancy's formation energy to that of the added ion that is its cell's lowest in r²SCAN, with no interaction or barrier. Charge 0 wasn't searched, since all three traps of one electron that we tested gave it to the band in a larger cell. A hop moves the defect by over 1.5 Å, or changes which anions are bonded to each other. It keeps its charge all the way, and in r²SCAN has a barrier back of at least 0.15 eV. Ways on which the charge leaves for a band weren't aimed at, and don't count. A move of under 2.5 Å counts only if the ion both loses a metal and gains one. Changing places with an O was hardly searched. A hop may only cross the void that it's in, and leaving that can take several times as much, so the lowest doesn't show how mobile it is. Its hops were aimed at places between the film's atoms. Most leave its own site vacant, though an O may move in. Those by way of a second vacancy, which may be far lower, weren't searched. A hop's barrier is r²SCAN's highest saddle over the start, with no zero-point energy or correction for images. Where it has several, those within 0.1 eV of that one were tested too, and some lower ones, as where its prefactor is large. Its rate adds the waiting time over any of them that lengthens the wait by a quarter or more in some method. An untested one may still be the slowest. A rate is along that one way, and counts no time in any minimum but the start. A hop's end may fall further. A single hop may be undone, so these aren't the activation energies of diffusion. Climbing-image nudged elastic bands (NEBs) ran towards the likeliest neighbouring minima. A saddle was sought at each hump, and any that converged was relaxed down both sides, until saddles, or NEBs with no hump, joined the two ends, or a few rounds had run. The lowest hops found are given, with each sort of end in turn. Rates are from harmonic transition-state theory with quantum modes and no thermal expansion, times Skodje and Truhlar's tunnelling factor for a parabolic barrier. A prefactor is one saddle's rate divided by exp(−barrier/kT), so it includes the zero-point energy, which the barrier leaves out. Every method's rate has r²SCAN's prefactor, in which any other mode within 15 cm⁻¹ of zero counts as 15. The modes are the whole cell's, at the lower cutoff. Structures and charges are r²SCAN's. A way that was still unjoined after a few rounds of NEBs was dropped, unless those put it under every joined hop, in which case more were run. In, Ga and Zn count as bonded to O, F or N within 2.65, 2.35 and 2.5 Å, and to Cl within 0.35 more. Two anions are bonded within 2.1 Å, or 2.3 with Cl. A metal's count of O leaves out an added O₂. Its bond to O is broken or made if it passes that length by 0.15 Å on both sides.", "film's_making": "The film is modelled by 8 cubic, periodic and stoichiometric cells of 180 atoms, with no surface and no hydrogen of their own. A learned potential cooled each from a melt, at 10 K/ps from 1,900 to 700 K, at no pressure. r²SCAN relaxed the cells to zero pressure, though a cube keeps a shear stress of about 1 GPa, and aged them: it put a vacancy (neutral, and +2) or a proton at each O, or a hydride beside each metal atom, relaxed, undid that and relaxed again, and kept any form that was over 0.04 eV lower with no O–O or metal–metal bond. A wider search can still find lower ones. A sputtered or ALD film isn't made so, and its structure may differ.", "known_errors": "At 14 sites of seven such defects in two compositions, r²SCAN's search was repeated with about twice the starts and paths. Two, of F and Cl in an O's place, found lower starts and hadn't ended. Of the others' 14 lowest barriers, eight stayed within 0.05 eV, and six fell, by 3 to 23%, so a lower hop is often missed. Converged again in cells four times as large, in r²SCAN at the lower cutoff, 13 barriers moved by 0.06 eV (root mean square; 4% of their mean), and one of them by about 20%. Another, which moves 26 atoms, didn't converge there. At the same structures, 94 r²SCAN barriers, none of them O₂'s, differed in VASP by 0.05 eV (root mean square; 4% of their mean), and the oxide ion's by 9%. Against the RPA at the same structures, 131 barriers of F, Cl, N₂ and the oxide ion differed by 8% in r²SCAN, 4% in HSE06, 5% in DD-PBE0 and 14% in HISS (root mean squares, over their mean of 1.3 eV). These defects' prefactors weren't tested, and nor was the harmonic approximation.", "lab_check": "We know of no measured barrier or rate that is surely this defect's, so these values are unchecked.", "cell": {"atoms": "In12 Ga60 O108", "side_Å": 12.94, "film's_density_g/cm³": 5.5}, "site": "cell 7, site 94 (Ga3), an O that was chosen at random, apart from its cell's others", "charges": [{"charge": "+1", "start": {"it_is": "a chloride ion", "its_anions": [{"atom": "Cl", "its_metals_(and_how_many_O_each_has)": "Ga at 2.35 Å (5 O), Ga at 2.43 Å (4 O), Ga at 2.47 Å (5 O)", "Bader_charge_e": -0.66}]}, "search": "36 relaxations at neighbouring places, 27 NEBs and 19 saddles, some of which may be the same", "hops": [{"hop": "Cl changes places with an O", "its_move_Å": 2.53, "its_metals": {"kept": "Ga", "lost": "Ga2", "gained": "Ga"}, "from_its_site_at_the_start_and_the_end_Å": [0.3, 2.8], "an_O_ends_within_1_Å_of_where_it_was": true, "saddles_on_the_way": 5, "at_the_highest": "a rearrangement on the way", "film's_change": {"furthest_move": "O by 3.46 Å", "move_over_0.5_Å": "2 O, 1 Cl and 2 Ga", "bonds_broken": "1 In–O and 5 Ga–O", "bonds_made": "1 In–O and 6 Ga–O"}, "saddle": {"its_unstable_mode_moves_most": "O", "its_anions": [{"atom": "Cl", "its_metals_(and_how_many_O_each_has)": "Ga at 2.27 Å (5 O), Ga at 2.30 Å (4 O)", "Bader_charge_e": -0.66}], "moving_O's_metals": "Ga at 1.88 Å (5 O), Ga at 1.94 Å (6 O)", "atoms_within_3.5_Å_of_the_moving_O_xyz": "O 0.00 0.00 0.00; Ga -1.09 -1.48 -0.36; Ga -0.36 1.44 1.25; Ga -0.72 0.27 -2.37; O 0.29 -1.33 -2.20; O 0.52 2.60 -0.06; O -2.13 1.57 0.45; Ga 2.34 0.23 1.40; O -2.24 -0.68 -1.63; Cl 0.13 -2.63 1.16; O 2.92 0.38 -0.35; O 1.35 1.51 2.24; O -1.10 0.36 2.83; O -2.45 -1.68 1.00; In 2.45 -1.00 -1.98; O -1.21 2.07 -2.38; In 2.08 2.36 -1.35", "imaginary_wavenumber_cm⁻¹": 116}, "end": {"it_is": "a chloride ion", "its_anions": [{"atom": "Cl", "its_metals_(and_how_many_O_each_has)": "Ga at 2.31 Å (5 O), Ga at 2.35 Å (4 O)", "Bader_charge_e": -0.65}]}, "end_over_the_start_eV": {"r²SCAN": 1.42, "HSE06": 1.51, "DD-PBE0": 1.56, "HISS": 1.71, "HSE06, relaxed": 1.5}, "barrier_eV": {"r²SCAN": 1.81, "HSE06": 1.89, "DD-PBE0": 1.93, "HISS": 2.04, "HSE06, relaxed": 1.88}, "barrier's_range_across_methods": {"eV": 0.23, "percent_of_their_mean": 12}, "zero-point_change_eV": -0.03, "rates": {"100 °C": {"prefactor_THz": 17.0, "log10_of_the_rate_per_second": {"r²SCAN": -11.2, "HSE06": -12.3, "DD-PBE0": -12.8, "HISS": -14.3, "HSE06, relaxed": -12.1}, "range_in_decades": 3.1}, "250 °C": {"prefactor_THz": 15.0, "log10_of_the_rate_per_second": {"r²SCAN": -4.2, "HSE06": -5.0, "DD-PBE0": -5.4, "HISS": -6.5, "HSE06, relaxed": -4.9}, "range_in_decades": 2.2}, "400 °C": {"prefactor_THz": 15.0, "log10_of_the_rate_per_second": {"r²SCAN": -0.4, "HSE06": -1.0, "DD-PBE0": -1.3, "HISS": -2.1, "HSE06, relaxed": -0.9}, "range_in_decades": 1.7}}}], "barriers_of_the_other_hops_that_were_found,_in_r²SCAN_at_the_lower_cutoff_eV": [2.0, 3.51], "notes": ["While its hops were searched, it settled 0.12 eV under the first search's lowest form, in r²SCAN, and they start from there."]}], "note_on_the_runs": "A run of rough relaxations has up to four, with the time of all and the steps of the longest.", "run_times": ["rough r²SCAN relaxations of a search, in our DFT code, 10 runs (180 atoms): 508 to 824 s each on 4 vCPUs (AMD EPYC, AMD EPYC 9755, Intel Xeon).", "rough r²SCAN bands, with their saddles and descents, in our DFT code, 27 runs (180 atoms): 269 to 3,129 s each on 4 vCPUs (AMD EPYC, AMD EPYC 9755, Intel Xeon).", "r²SCAN saddle search and single point, in our DFT code (180 atoms): 406 s on 8 vCPUs (AMD EPYC 9755).", "single points in HSE06, DD-PBE0, HISS, with the search for lower states, in our DFT code, 2 runs (180 atoms): 40 to 46 s each on one H100.", "HSE06 saddle search and single point, in our DFT code (180 atoms): 36 s on one H100.", "r²SCAN relaxation and single point, in our DFT code (180 atoms): 345 s on 8 vCPUs (AMD EPYC 9755).", "HSE06 relaxation and single point, in our DFT code (180 atoms): 23 s on one H100.", "the whole cell's rough r²SCAN force constants, by finite differences, in our DFT code, 2 runs (180 atoms): 209 to 217 s each on one H100."]}